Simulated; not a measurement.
{"material": "Pnma SrNbO₃(010) on P4mm PbTiO₃(100)", "family": "metals on semiconductors and insulators", "design": {"substrate": "PbTiO3", "film": "SrNbO3", "fit": 1}, "method": "One abrupt interface between two stoichiometric slabs in vacuum, at 0 K, with the film strained to the substrate. Indices are on the axes of each space group's standard setting. Each crystal was relaxed beforehand in r²SCAN+rVV10 in VASP. The learned potential PET-MAD ranked its faces and endings, and with D3 chose the arrangement, and but for magnetic metals and some other magnets set the film's thinning and inner displacements and each slab's far face, which DFT holds as they are. r²SCAN+rVV10 in our DFT code (PAW, 480 eV, dipole correction) relaxed up to 6 Å on each side of the interface, and the same atoms of each slab alone, for up to three pairs of endings. The values are those of the pair with the highest work of separation less the cost of its two cuts, which is the potential's less what the bare slabs gain in DFT. Band edges are those of the unstrained bulk crystals in HSE06, plus any spin–orbit shift from r²SCAN in VASP, lined up by the atoms' potentials in each slab's middle, and followed to the interface along any field there.", "check_against_measurements": {"summary": "The barriers were compared with published measurements on 249 pairs, whatever face was measured and with a pair's two barriers related by its measured gap, and were 0.45 eV off for electrons and 0.53 for holes (root mean square), with the largest misses on wide gaps. Their differences between two substrates under one metal beat predicting none, though for electrons only narrowly without the gaps of over 5 eV, but those between two metals on one substrate didn't: they were 0.44 eV off against 0.38, though 70% of those measured at 0.2 eV or more had the right sign. The works were compared with those of 62 pairs, mostly from liquid drops on ceramics or glass and then raised by 28% (the median by which the solid metals' calculated surface energies exceed their liquids' measured surface tensions), and were 0.76 J/m² too high on average, most of all on nitrides, SiC and diamond, and their differences were worse than predicting none (1.04 against 0.54 J/m²). The dipole is unchecked. Where two metals' barriers were calculated to differ by 0.65 eV or more, the measured difference was typically a third of that, so a ranking of metals is the calculation's, and may not hold in real contacts. The 25 electron barriers that were calculated at 0.6 eV or less, with 1.5 eV or more for holes, were 0.5 eV too low on average. About a fifth of the library was added after this comparison: most of its magnets, ordered alloys and semimetals, every crystal of over 24 atoms, and those with Pr, Nd or a noble gas. Eleven electron barriers with those metals, seven of them Cr's, were then 0.77 eV off, or 0.43 without Cr on BN, which was 2.2 eV too low. Three more were stopped unfinished.", "properties": {"electron barrier": {"bar": "missed, with an error in a change of substrate of 0.63 eV, against a bar of 0.40 and 1.31 for predicting no change", "least_change_taken_as_resolved": "0.65 eV"}, "hole barrier": {"bar": "missed, with an error in a change of substrate of 0.80 eV, against a bar of 0.40 and 1.71 for predicting no change", "least_change_taken_as_resolved": "0.8 eV"}}, "failed": {"a barrier's change between two metals on one substrate": "an error of 0.44 eV, against a bar of 0.40 and 0.38 for predicting no change", "work of separation": "an error in a change of 1.04 J/m², against a bar of 0.45 and 0.54 for predicting no change"}}, "known_limit": "Against measurements of liquid metals on crystals with a gap, this method's works of separation did worse than predicting no change. They are those of ideal, clean faces, and can be many times the measured ones, above all on diamond, SiC and nitrides.", "warnings": ["SrNbO₃ is taken to have no magnetic order, and so has no spin here, whether or not r²SCAN would give it a moment.", "Nothing tests how far the two crystals would react in time, or whether this interface could be grown. Other faces, endings or oxygen contents can give very different values."], "caution": "Some of these results are doubtful; see the notes after them.", "substrate": {"formula": "PbTiO3", "space_group": "P4mm", "lattice_lengths_A": [3.895, 3.895, 4.133], "face": "(100)", "cells_in_the_ending": 1, "outer_planes_before_relaxing": "TiO₂, PbO at 1.9 Å", "on_the_relaxed_bare_face": "each element's outermost atom lies at a depth of 0.0 Å for O, 0.2 Å for Ti and 1.8 Å for Pb", "hse06_gap_eV": 2.86, "r2scan_rvv10_gap_without_spin_orbit_coupling_eV": 2.0, "spin_orbit_coupling_included": true, "bare_ionisation_energy_eV": 6.13, "bare_electron_affinity_eV": 3.27}, "film": {"formula": "SrNbO3", "space_group": "Pnma", "lattice_lengths_A": [5.676, 8.051, 5.684], "face": "(010)", "cells_in_the_ending": 1, "outer_planes_before_relaxing": "Sr₂O₂, Nb₂O₄ at 2.0 Å", "on_the_relaxed_bare_face": "each element's outermost atom lies at a depth of 0.0 Å for O, 0.1 Å for Sr and 1.9 Å for Nb", "note": "The lattice lengths are the unstrained crystal's, and the bare levels the strained film's.", "bare_work_function_eV": 2.48}, "fit": "1 cell of SrNbO₃(010) on 2 of PbTiO₃(100), with [100] along [011], in 32.2 Å² and 80 atoms; the film is strained by +2.9% and −3.0% in the plane and −0.2% along its normal", "values": {"electron_barrier_eV": 0.29, "hole_barrier_eV": 2.56, "work_of_separation_J_per_m2": 3.17, "shortest_distance_across_A": 2.01, "interface_dipole_eV": -1.08}, "standard_errors": {"electron_barrier_eV": 0.2, "hole_barrier_eV": 0.2, "interface_dipole_eV": 0.2}, "definitions": {"electron_barrier_eV": "The substrate's conduction edge less the Fermi level.", "hole_barrier_eV": "The Fermi level less the substrate's valence edge.", "work_of_separation_J_per_m2": "The energy to part the interface into two relaxed slabs, with the film still strained.", "shortest_distance_across_A": "The shortest distance between an atom of the substrate and one of the film.", "interface_dipole_eV": "How far joining raises the film's levels against the substrate's, from where a common vacuum level puts them.", "standard_errors": "Rough allowances for tied endings, a field in a slab, charge in r²SCAN's bands or a semimetal's gap on the k-mesh. They aren't statistical, and leave out the method's own error."}, "search": ["the learned potential PET-MAD, with D3's dispersion, relaxed 64 placings of 4 pairs of endings, and has a work of separation of 3.33 J/m² for this one", "PbTiO₃ ends, before relaxing and in one cell of its face, in TiO₂, PbO at 1.9 Å", "SrNbO₃ ends, before relaxing and in one cell of its face, in Sr₂O₂, Nb₂O₄ at 2.0 Å"], "other_endings": ["in the same DFT with SrNbO₃ ending in Nb₂O₄, Sr₂O₂ at 2.1 Å, which ranks 0.41 J/m² behind: electron barrier 0.84 eV, hole barrier 2.02 eV, dipole −2.00 eV and work of separation 2.77 J/m², with a bare work function of 2.11 eV for SrNbO₃ and Nb–O nearest across (its joined cell's furthest atom, of O, moved 0.45 Å; less sure, for a slab that may have changed form)", "in the same DFT with PbTiO₃ ending in PbO, TiO₂ at 1.9 Å and SrNbO₃ ending in Nb₂O₄, Sr₂O₂ at 2.1 Å, which ranks 0.93 J/m² behind: electron barrier 0.18 eV, hole barrier 2.68 eV, dipole −0.39 eV and work of separation 2.25 J/m², with a bare ionisation energy of 5.17 eV for PbTiO₃, a bare work function of 2.11 eV for SrNbO₃ and Nb–O nearest across (its joined cell's furthest atom, of Pb, moved 0.26 Å; less sure, for charge in r²SCAN's own bands and a slab that may have changed form)"], "bonding": "shortest distance across 2.01 Å (O–Ti, the film's atom first); contacts within 1.17 times their covalent radii and 0.7 Å of both atoms' shortest: O–Ti 6.2 per nm² at 2.01 Å, Sr–O 24.8 per nm² at 2.55–2.92 Å", "structure": {"cell_A": [[3.895, 4.133, 0.0], [-3.895, 4.133, 0.0], [0.0, 0.0, 43.2]], "symbols": "Pb O Ti O O Pb O Ti O O Pb O Ti O O Pb O Ti O O Pb O Ti O O Pb O Ti O O Pb O Ti O O Pb O Ti O O Pb O Ti O O Pb O Ti O O O O Nb Nb O O Sr Sr O O O O Nb Nb O O Sr Sr O O O O Nb Nb O O Sr Sr O O", "substrate_atoms": 50, "positions_from_the_learned_potential_A": [[0.01, 8.09, 6.78], [1.95, 2.58, 6.77], [1.95, 2.21, 8.62], [-1.95, 4.57, 8.63], [-0.0, 2.58, 8.65], [0.01, 8.25, 10.64], [1.94, 2.56, 10.62], [1.95, 2.23, 12.55], [-1.95, 4.58, 12.55], [0.0, 2.54, 12.55], [-0.0, 0.02, 14.5], [1.95, 2.54, 14.5], [1.95, 2.23, 16.45], [-1.95, 4.58, 16.45], [0.0, 2.54, 16.45], [-0.0, 0.02, 18.4], [1.95, 2.54, 18.4], [1.95, 2.24, 20.31], [-1.95, 4.59, 20.38], [0.0, 2.55, 20.41], [-0.01, 0.04, 22.2], [2.02, 2.57, 22.31], [1.94, 2.3, 24.21], [-1.97, 4.62, 24.35], [0.0, 2.58, 24.16], [0.01, 3.96, 6.78], [-1.95, 2.58, 6.77], [-1.94, 2.21, 8.62], [1.94, 4.57, 8.63], [-0.0, 6.71, 8.65], [0.01, 4.12, 10.64], [-1.95, 2.56, 10.62], [-1.95, 2.23, 12.55], [1.95, 4.58, 12.55], [-0.0, 6.68, 12.55], [-0.0, 4.15, 14.5], [-1.95, 2.54, 14.5], [-1.95, 2.23, 16.45], [1.95, 4.58, 16.45], [-0.0, 6.68, 16.45], [-0.0, 4.15, 18.4], [-1.95, 2.54, 18.4], [-1.96, 2.24, 20.31], [1.95, 4.59, 20.39], [0.0, 6.69, 20.35], [0.0, 4.16, 22.23], [-2.02, 2.57, 22.31], [-1.94, 2.29, 24.21], [1.98, 4.61, 24.33], [0.0, 6.62, 24.45], [1.94, 4.5, 36.04], [-0.01, 2.43, 36.43], [1.9, 2.42, 36.07], [-1.92, 2.42, 36.07], [-1.95, 4.49, 36.02], [-0.01, 6.56, 35.97], [-0.01, 0.31, 34.22], [-0.02, 4.52, 34.24], [1.69, 2.46, 34.15], [-1.68, 2.43, 34.15], [0.0, 6.44, 32.45], [-2.07, 4.51, 32.16], [-1.94, 2.45, 32.14], [1.95, 2.44, 32.14], [0.0, 2.58, 31.84], [2.08, 4.51, 32.1], [0.01, 0.41, 30.14], [0.02, 4.55, 30.14], [2.25, 2.41, 30.15], [-2.24, 2.47, 30.15], [2.02, 4.52, 28.2], [0.01, 2.52, 28.51], [1.96, 2.45, 28.14], [-1.94, 2.46, 28.14], [-2.0, 4.52, 28.16], [0.01, 6.51, 27.9], [-0.01, 0.32, 26.08], [-0.0, 4.46, 26.04], [1.72, 2.5, 26.19], [-1.71, 2.46, 26.19]], "relaxed_positions_A": [[0.01, 8.09, 6.78], [1.95, 2.58, 6.77], [1.95, 2.21, 8.62], [-1.95, 4.57, 8.63], [-0.0, 2.58, 8.65], [0.01, 8.25, 10.64], [1.94, 2.56, 10.62], [1.95, 2.23, 12.55], [-1.95, 4.58, 12.55], [0.0, 2.54, 12.55], [0.0, 0.02, 14.5], [1.95, 2.54, 14.5], [1.95, 2.23, 16.45], [-1.95, 4.58, 16.45], [0.0, 2.54, 16.45], [0.0, 0.02, 18.4], [1.95, 2.54, 18.4], [1.96, 2.24, 20.34], [-1.94, 4.58, 20.37], [0.0, 2.55, 20.4], [-0.0, 0.04, 22.22], [2.02, 2.55, 22.31], [1.94, 2.31, 24.23], [-1.97, 4.6, 24.35], [0.0, 2.56, 24.17], [0.01, 3.96, 6.78], [-1.95, 2.58, 6.77], [-1.94, 2.21, 8.62], [1.94, 4.57, 8.63], [-0.0, 6.71, 8.65], [0.01, 4.12, 10.64], [-1.95, 2.56, 10.62], [-1.95, 2.23, 12.55], [1.95, 4.58, 12.55], [0.0, 6.68, 12.55], [0.0, 4.15, 14.5], [-1.95, 2.54, 14.5], [-1.95, 2.23, 16.45], [1.95, 4.58, 16.45], [0.0, 6.68, 16.45], [0.0, 4.15, 18.4], [-1.95, 2.54, 18.4], [-1.95, 2.24, 20.34], [1.95, 4.58, 20.38], [0.0, 6.7, 20.33], [0.0, 4.16, 22.24], [-2.02, 2.56, 22.31], [-1.94, 2.3, 24.23], [1.97, 4.6, 24.34], [0.0, 6.63, 24.45], [1.94, 4.49, 36.08], [-0.01, 2.43, 36.48], [1.9, 2.42, 36.11], [-1.92, 2.42, 36.11], [-1.96, 4.49, 36.06], [-0.01, 6.56, 36.02], [-0.01, 0.31, 34.27], [-0.02, 4.52, 34.28], [1.68, 2.46, 34.19], [-1.68, 2.43, 34.19], [0.0, 6.44, 32.5], [-2.07, 4.51, 32.21], [-1.94, 2.45, 32.18], [1.95, 2.44, 32.18], [0.0, 2.58, 31.88], [2.07, 4.51, 32.14], [0.0, 0.41, 30.17], [0.01, 4.55, 30.16], [2.24, 2.41, 30.19], [-2.24, 2.46, 30.19], [2.03, 4.52, 28.23], [0.0, 2.53, 28.52], [1.95, 2.45, 28.17], [-1.95, 2.46, 28.17], [-2.02, 4.52, 28.2], [0.0, 6.5, 27.94], [-0.0, 0.33, 26.06], [0.0, 4.46, 26.02], [1.73, 2.48, 26.22], [-1.72, 2.46, 26.22]], "largest_force_eV_per_A": 0.021}, "notes_on_the_results": {"warnings": ["The Fermi level has reached r²SCAN's own conduction band, whose carriers hold it back, so the barriers are less sure. The edges are read just behind the relaxed atoms.", "In the joined cell, through much of the slab of SrNbO₃, some distances between neighbours have changed by about 0.3 Å beyond any strain, so it may no longer have the structure that is named."]}, "run_times": ["structure search with the learned potential PET-MAD and D3 (80 atoms): 255 s on 16 vCPUs (AMD EPYC).", "r²SCAN+rVV10 potentials and edges of a bulk crystal in our DFT code (5 atoms): 4 s on 16 vCPUs (AMD EPYC).", "HSE06 band edges of a bulk crystal in our DFT code (5 atoms): 10 s on 16 vCPUs (AMD EPYC).", "r²SCAN+rVV10 relaxation of a slab in our DFT code, 3 runs (50 to 80 atoms): 34 to 282 s each on 16 vCPUs (AMD EPYC, Intel Xeon).", "r²SCAN+rVV10 single point of a slab in our DFT code, 3 runs (50 to 80 atoms): 32 to 154 s each on 16 vCPUs (AMD EPYC, Intel Xeon).", "r²SCAN+rVV10 relaxation of a slab in our DFT code, 4 runs (30 to 80 atoms): 93 to 980 s each on 16 vCPUs (AMD EPYC).", "r²SCAN+rVV10 single point of a slab in our DFT code, 4 runs (30 to 80 atoms): 47 to 451 s each on 16 vCPUs (AMD EPYC, Intel Xeon)."]}